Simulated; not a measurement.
{"formula": "LuY3S4", "space_group": "C2/m", "property": "plasma frequency and Fermi velocity", "method": {"name": "r²SCAN", "program": "The DFT code and BoltzTraP2 26.3.1", "known_error": "In our tests on 28 metals, its plasma frequencies missed the measured ones by 13% in the median and were mostly too high, most of all in the magnets Fe and FeSn, at 1.7 and 2.6 times the measured."}, "notes": ["BoltzTraP2 interpolated the bands from 7082 irreducible k-points. The sums over the Fermi surface are at 300 K, without spin–orbit coupling. The plasma frequency is Drude's, unscreened. All electrons are taken to have one mean free path λ, which isn't calculated. Correlations that make electrons heavier are left out."], "values": {"plasma_frequency_eV": 6.14, "rms_fermi_velocity_1e5_m_per_s": 8.3, "resistivity_times_mean_free_path_1e-16_ohm_m2": 11.4, "lowest_plasma_frequency_eV": 5.71, "highest_plasma_frequency_eV": 6.35, "resistivity_times_mean_free_path_along_best_axis_1e-16_ohm_m2": 10.8, "resistivity_times_mean_free_path_along_worst_axis_1e-16_ohm_m2": 12.9}, "structure": {"cell": {"a": 12.872, "b": 3.875, "c": 6.722, "beta": 100}, "sites": [["Lu", "2a", 0, 0, 0], ["Y", "2d", 0, 0.5, 0.5], ["Y", "4i", 0.2472, 0, 0.7459], ["S", "4i", 0.1232, 0, 0.367], ["S", "4i", 0.3783, 0, 0.1189]], "relaxed_in": "r²SCAN", "starting_structure": "a guess, made by putting other elements into another crystal's structure, and relaxing or resizing it with learned potentials"}, "ground_state": {"method": "r²SCAN", "program": "dft", "energy_above_hull_meV_per_atom": 2, "magnetic_order": "none"}, "notes_on_the_results": {"notes": ["The plasma frequency is 5.71 eV at 14° from the normal to the ab plane and 6.35 across that direction, with a root mean square of 6.14. On their own k-mesh, these sums have 0.43 states per eV and atom at the Fermi level.", "The resistivity times λ is 10.8 × 10⁻¹⁶ Ω m² at 15° from a, 10.9 along b and 12.9 at 15° from the normal to the ab plane, with a harmonic mean of 11.4."]}, "run_times": {"this_property": ["r²SCAN single point with band energies, 13 runs (8 atoms, 270 k-points): from 11 s (bands at 121 k-points) to 48 s (bands at 1,771 k-points) on 16 vCPUs (Intel Xeon), summing to 5.1 min.", "BoltzTraP2, band interpolation and Boltzmann transport, 4 runs (8 atoms, 5 bands): from 9 s (121 irreducible k-points) to 36 s (2,577 irreducible k-points) on 4 vCPUs (Intel Xeon), summing to 64 s.", "BoltzTraP2, band interpolation and Boltzmann transport (8 atoms, 5 bands, 7,082 irreducible k-points): 2.1 min on 32 vCPUs (Intel Xeon).", "Together these used 2.5 vCPU-hours."]}}